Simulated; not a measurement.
{"property": "cleavage with guests", "host": "MoSi2", "host_structure": "C11b", "plane": "(0 0 1)", "guest": "Sn on Si sites", "coverage": "2.44 per nm², which is 1 in 4 of the plane's own cells", "series": ["The cleavage of C11b MoSi2 on (0 0 1), with guests on Si sites, 1 in 4 cells", "The cleavage of C11b MoSi2 on (0 0 1), with Sn on Si sites"], "definition": "The guests lie in an ordered sheet at the cut. The work of separation is the energy to part the crystal at a cut, per unit area, and so is the sum of the two new faces' energies. The rigid one moves the two sides apart with no atom relaxed, and the traction is its slope with the opening. The relaxed work's change for each guest is the guest's energy on the new face less that in the crystal, which is the segregation energy in Rice and Wang's theory of embrittlement. A negative one weakens the crystal. The number of guests is fixed, as in a fast fracture, and every cell is neutral. The relaxed work takes them from their lowest form in the crystal to their lowest on a face, and the rigid one parts the crystal as it has relaxed around them. The rigid values are those of one cut. The cut one layer further along, or one that leaves the guests on the other half, can be weaker. Other defects of the same atoms in the crystal, such as an interstitial guest beside a vacancy, weren't searched, and may be lower. The z axis is the plane's normal, so a slab's upper face is (0 0 1).", "method": "r²SCAN in VASP 6.6.1 (a patched build), on 36 sites that are 11.7 Å thick, in a cell of 6.40 × 6.40 Å, with about 12.5 Å of vacuum once they're apart. The learned potential PET-MAD ranked the plane's cuts, of which r²SCAN's lowest was taken, and searched the clean faces for a reconstruction in this cell. It then relaxed the guest from the faces' outermost Si sites, and from each sort of Si site in the crystal, in 22 relaxations. r²SCAN relaxed the lowest forms, and every value and structure here is DFT's. In the crystal the plane's lattice and the cell's lean were held, and its height relaxed on the coarser mesh, so the traction at no opening isn't quite zero. The guest was given no moment of its own in its relaxations. In the guest's relaxations, the host's own atoms were given moments only on a face whose clean form has some. Proposed forms in which a layer peels off were left out, since in a metastable crystal they begin another phase. So were clean faces on which the search's heat or hard shakes had put an atom on another element's site, or sunk one metal below another, which takes diffusion. The slab's middle, with 12 of its atoms, was held as in the crystal. The rest was relaxed on 16 k-points, and the energy is on 49 k-points, with Methfessel–Paxton smearing of 0.2 eV and, where its faces differ, a dipole correction. A relaxation had that only if the slab has a gap and its two vacuum levels differ by over 1 eV. The closed cell has the same points in the plane, and its cut was opened by lengthening its third vector, with fewer points along that as it opens, which can move the curve's tail by up to 3% of the work. All values are from plane waves to 600 eV and the PAW datasets Mo_sv_GW, Si and Sn_d_GW. Stresses were corrected for the basis's Pulay stress. Moments, parallel on each face, were tried on any d elements among the atoms that lose bonds. A magnetic state is given if it's over 4 meV lower, so where moments are just setting in, a traction can be too high by a few per cent of the peak. PBEsol, RPBE and r²SCAN+rVV10 repeated the key energies, and the traction at r²SCAN's peak, as single points on its structures, strained to their own lattices, but for r²SCAN+rVV10, which is on r²SCAN's. The other functionals had the starting moments of r²SCAN's magnetic states, and tried no others. Bader's charges are from critic2. Neighbours are listed out to 3.14 Å, or to 1.22 times the nearest one's distance if that is more, and gaps are those on the k-mesh. There is no spin–orbit coupling, zero-point motion or temperature.", "known_errors": "Values of this sort haven't been checked against measurements. In a few tests, a finer k-mesh, a thicker slab or single points in a second code, our DFT code, moved a guest's change in the relaxed work by about 0.01 eV, or under 1% of its cell's work. A harder search of 9 random cases moved none by over 0.01 eV. Those forms are included, but a face, or a guest on a site, may have a lower one too. The changes in the rigid work and the traction depend far more on the guest's form, and on how it lies to the cut: with N in AlN, two equally low forms give the first as 0.0 and −1.0 eV. ", "change_in_the_relaxed_work_eV_per_guest": {"r2SCAN": -2.6, "PBEsol": -2.48, "RPBE": -2.62, "r2SCAN+rVV10": -2.55}, "agreement_on_that_change": "The methods agree on the sign. They span 0.14 eV, or 5% of their mean size.", "change_in_the_relaxed_work_percent": {"r2SCAN": -20.7, "PBEsol": -18.5, "RPBE": -23.2, "r2SCAN+rVV10": -18.2}, "change_in_the_rigid_work_eV_per_guest": {"r2SCAN": -1.56, "PBEsol": -1.55, "RPBE": -1.56, "r2SCAN+rVV10": -1.53}, "change_in_the_peak_traction_percent": {"r2SCAN": -12.3, "PBEsol": -11.8, "RPBE": -13.4, "r2SCAN+rVV10": -11.7}, "agreement_on_the_traction's_change": "The methods agree on the sign. They span 1.7 percentage points, or 14% of their mean size.", "relaxed_work_of_separation_J_per_m2": {"with_guests": {"r2SCAN": 3.91, "PBEsol": 4.3, "RPBE": 3.34, "r2SCAN+rVV10": 4.48}, "clean": {"r2SCAN": 4.93, "PBEsol": 5.27, "RPBE": 4.35, "r2SCAN+rVV10": 5.48}}, "peak_traction_GPa": {"with_guests": {"r2SCAN": 31.0, "PBEsol": 31.6, "RPBE": 27.9, "r2SCAN+rVV10": 32.1}, "clean": {"r2SCAN": 35.4, "PBEsol": 35.8, "RPBE": 32.2, "r2SCAN+rVV10": 36.3}}, "cut": {"bonds_broken_in_the_cell": "8 Mo–Si of 2.62 Å, 16 Si–Si of 2.63 Å", "outermost_atoms": "4 Si on both faces", "gap_between_its_atomic_planes_ang": 1.33}, "perfect_crystal_r2SCAN": {"space_group": "I4/mmm (139)", "conventional_cell_to_which_the_indices_refer": {"a_ang": 3.202, "c_ang": 7.817}, "atoms": [{"element": "Si", "neighbours_ang": "1 Si at 2.575, 4 Mo at 2.605, 1 Mo at 2.621, 4 Si at 2.628", "bader_charge_e": -0.05}, {"element": "Mo", "neighbours_ang": "8 Si at 2.605, 2 Si at 2.621", "bader_charge_e": 0.09}]}, "guest_in_the_crystal_r2SCAN": {"distance_from_the_cut's_middle_ang": 0.64, "neighbours_ang": "1 Mo at 2.682, 5 Si at 2.697, 4 Mo at 2.697, 4 Si at 3.203", "bader_charge_e": 0.25, "expansion_along_the_normal_ang": 0.11, "starts_on_the_coarser_mesh": [{"start": "one of the search's", "ended": "as the one given"}], "structure": {"cell_ang": [[6.404, 0.0, 0.0], [0.0, 6.404, 0.0], [-1.601, -1.601, 11.838]], "atoms_ang": ["Si 0.049 0.049 0.721", "Mo 1.601 -1.601 1.983", "Si -0.008 -0.008 3.295", "Si 1.601 -1.601 4.624", "Mo 3.200 -3.204 5.919", "Si 1.596 -1.596 7.203", "Si 3.202 -3.202 8.510", "Mo 4.836 -4.836 9.817", "Si 0.049 3.153 0.721", "Mo 1.601 1.601 2.005", "Si -0.008 3.210 3.297", "Si 1.601 1.601 4.629", "Mo 3.200 0.002 5.911", "Si 1.596 1.596 7.205", "Si 3.202 0.000 8.542", "Mo 4.836 -1.568 9.817", "Si 3.202 0.000 11.143", "Si 3.153 0.049 0.721", "Mo 4.803 -1.601 2.052", "Si 3.210 -0.008 3.297", "Si 4.803 -1.601 4.635", "Mo 6.406 -3.204 5.911", "Si 4.808 -1.596 7.204", "Si 6.404 -3.202 8.542", "Mo 7.972 -4.836 9.817", "Si 6.404 -3.202 11.143", "Si 3.153 3.153 0.720", "Mo 4.803 1.601 1.983", "Si 3.210 3.210 3.296", "Si 4.803 1.601 4.624", "Mo 6.406 0.002 5.903", "Si 4.808 1.596 7.203", "Si 6.404 0.000 8.526", "Mo 7.972 -1.568 9.817", "Si 6.404 0.000 11.135", "Sn 3.202 -3.202 11.208"]}}, "guest_on_a_face_r2SCAN": {"face": "upper", "height_over_the_host's_outermost_atom_ang": 0.71, "neighbours_ang": "4 Mo at 3.034, 1 Si at 3.183, 4 Si at 3.319", "bader_charge_e": 0.24, "work_function_eV": {"upper_face": 4.46, "lower_face": 4.6}, "starts_on_the_coarser_mesh": [{"start": "one of the search's", "ended": "as the one given"}], "structure": {"cell_ang": [[6.404, 0.0, 0.0], [0.0, 6.404, 0.0], [0.0, 0.0, 22.9]], "atoms_ang": ["Si 0.001 -0.001 6.371", "Mo 1.602 -1.602 7.567", "Si 0.001 -0.001 8.856", "Si 1.602 -1.602 10.159", "Mo 3.203 -3.203 11.446", "Si 1.602 -1.602 12.734", "Si 3.203 -3.203 14.128", "Mo 4.820 -4.820 15.317", "Si 0.001 3.201 6.361", "Mo 1.602 1.600 7.567", "Si 0.001 3.201 8.849", "Si 1.602 1.600 10.159", "Mo 3.203 -0.001 11.446", "Si 1.602 1.600 12.734", "Si 3.203 -0.001 14.017", "Mo 4.820 -1.586 15.317", "Si 3.203 -0.001 16.436", "Si 3.203 -0.001 6.361", "Mo 4.804 -1.602 7.567", "Si 3.203 -0.001 8.849", "Si 4.804 -1.602 10.159", "Mo 6.405 -3.203 11.446", "Si 4.804 -1.602 12.734", "Si 6.405 -3.203 14.017", "Mo 7.990 -4.820 15.317", "Si 6.405 -3.203 16.436", "Si 3.203 3.201 6.370", "Mo 4.804 1.600 7.567", "Si 3.203 3.201 8.856", "Si 4.804 1.600 10.159", "Mo 6.405 -0.001 11.446", "Si 4.804 1.600 12.734", "Si 6.405 -0.001 14.066", "Mo 7.990 -1.586 15.317", "Si 6.405 -0.001 16.603", "Sn 3.203 -3.203 17.311"]}}, "clean_slab_r2SCAN": {"work_function_eV": 4.6, "largest_move_from_the_crystal's_sites_ang": 0.11}, "rigid_opening_with_guests_r2SCAN": {"columns": ["opening_ang", "energy_J_per_m2", "traction_GPa"], "rows": ["0 | 0.0 | -0.11", "0.25 | 0.343 | 23.5", "0.45 | 0.89 | 30.0", "0.6 | 1.349 | 31.0", "0.65 | 1.503 | 30.9", "0.9 | 2.245 | 28.0", "1.4 | 3.356 | 16.0", "2.2 | 4.091 | 4.7", "apart | 4.429 | –"]}, "rigid_opening_clean_r2SCAN": {"columns": ["opening_ang", "energy_J_per_m2", "traction_GPa"], "rows": ["0 | 0.0 | 0.0", "0.25 | 0.401 | 27.4", "0.45 | 1.034 | 34.5", "0.58 | 1.489 | 35.4", "0.65 | 1.736 | 35.1", "0.9 | 2.577 | 31.8", "1.4 | 3.857 | 18.7", "2.2 | 4.687 | 5.09", "apart | 5.039 | –"]}, "run_times": ["r²SCAN relaxation of the crystal, in VASP (3 atoms): 440 s on 16 vCPUs (AMD EPYC).", "a search of cuts and their faces on the learned potential PET-MAD (9 atoms): 59 s on 16 vCPUs (Intel Xeon).", "r²SCAN relaxation of a slab, in VASP (9 atoms): 159 s on 16 vCPUs (Intel Xeon).", "r²SCAN trial of moments, in VASP (9 atoms): 284 s on 16 vCPUs (AMD EPYC).", "r²SCAN relaxation of a slab, from a shake, in VASP (9 atoms): 330 s on 16 vCPUs (AMD EPYC).", "a search of faces in a wider cell on the learned potential PET-MAD (36 atoms): 459 s on 16 vCPUs (AMD EPYC).", "r²SCAN relaxation of a slab, in VASP, 2 runs (36 atoms): 299 to 772 s each on 32 vCPUs (AMD EPYC).", "r²SCAN trial of moments, in VASP (36 atoms): 1,728 s on 32 vCPUs (AMD EPYC).", "r²SCAN relaxation of a slab, from a shake, in VASP (36 atoms): 1,895 s on 32 vCPUs (AMD EPYC).", "a search of a guest's sites on the learned potential PET-MAD (36 atoms): 89 s on 16 vCPUs (AMD EPYC).", "r²SCAN single point of the closed cell, in VASP, 3 runs (36 atoms): 225 to 646 s each on 32 vCPUs (AMD EPYC, Intel Xeon).", "r²SCAN single point of a slab, in VASP, 4 runs (36 atoms): 482 to 2,821 s each on 32 vCPUs (AMD EPYC, Intel Xeon).", "r²SCAN single point of a partly opened cut, in VASP, 14 runs (36 atoms): 555 to 1,010 s each on 32 vCPUs (AMD EPYC, Intel Xeon).", "PBEsol relaxation of the crystal, in VASP (3 atoms): 74 s on 16 vCPUs (AMD EPYC).", "PBEsol single point of the closed cell, in VASP, 2 runs (36 atoms): 348 to 361 s each on 32 vCPUs (AMD EPYC, Intel Xeon).", "PBEsol single point of a slab, in VASP, 4 runs (36 atoms): 273 to 656 s each on 32 vCPUs (AMD EPYC, Intel Xeon).", "PBEsol single point of a partly opened cut, in VASP, 2 runs (36 atoms): 374 to 394 s each on 32 vCPUs (AMD EPYC, Intel Xeon).", "RPBE relaxation of the crystal, in VASP (3 atoms): 117 s on 16 vCPUs (AMD EPYC).", "RPBE single point of the closed cell, in VASP, 2 runs (36 atoms): 337 to 376 s each on 32 vCPUs (AMD EPYC).", "RPBE single point of a slab, in VASP, 4 runs (36 atoms): 384 to 747 s each on 32 vCPUs (AMD EPYC, Intel Xeon).", "RPBE single point of a partly opened cut, in VASP, 2 runs (36 atoms): 376 to 592 s each on 32 vCPUs (AMD EPYC, Intel Xeon).", "r²SCAN+rVV10 single point of the closed cell, in VASP, 2 runs (36 atoms): 371 to 480 s each on 32 vCPUs (AMD EPYC).", "r²SCAN+rVV10 single point of a slab, in VASP, 4 runs (36 atoms): 496 to 1,134 s each on 32 vCPUs (AMD EPYC).", "r²SCAN+rVV10 single point of a partly opened cut, in VASP, 2 runs (36 atoms): 619 to 942 s each on 32 vCPUs (AMD EPYC).", "r²SCAN relaxation of the crystal with its guest, in VASP (36 atoms): 1,056 s on 32 vCPUs (AMD EPYC)."]}